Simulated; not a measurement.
{"material": "Fm-3m RbI(100) on P6₃/mmc BN(0001)", "family": "junctions of semiconductors and insulators", "design": {"substrate": "BN", "film": "RbI", "fit": 1}, "method": "One abrupt interface between two stoichiometric slabs in vacuum, at 0 K, with the film strained to the substrate. Indices are on the axes of each space group's standard setting. Each crystal was relaxed beforehand in r²SCAN+rVV10 in VASP. The learned potential PET-MAD ranked its faces and endings, and with D3 chose the arrangement, and but for magnetic metals and some other magnets set the film's thinning and inner displacements and each slab's far face, which DFT holds as they are. r²SCAN+rVV10 in our DFT code (PAW, 480 eV, dipole correction) relaxed up to 6 Å on each side of the interface, and the same atoms of each slab alone, for up to three pairs of endings. The values are those of the pair with the highest work of separation less the cost of its two cuts, which is the potential's less what the bare slabs gain in DFT. Band edges are those of the unstrained bulk crystals in HSE06, plus any spin–orbit shift from r²SCAN in VASP, lined up by the atoms' potentials in each slab's middle, and followed to the interface along any field there.", "check_against_measurements": {"summary": "The valence offsets were compared with published measurements on 103 pairs, whatever face was measured, and the conduction offsets on 40, many of them derived from measured gaps. They were 0.91 and 0.93 eV off (root mean square). Half of the valence offsets were within 0.38 eV, but 19 missed by over 1 eV, and the worst by 3.9 eV. Sorted afterwards, those with a face that is said to be made neutral by a partly filled plane, or with a warning of a field, did no better than predicting no change, and those with a gap of over 6 eV were about 1.2 eV off. The work and the dipole are unchecked. About a fifth of the library was added after this comparison: most of its magnets, ordered alloys and semimetals, every crystal of over 24 atoms, and those with Pr, Nd or a noble gas.", "properties": {"valence offset": {"bar": "missed, with a mean error in a change of 0.92 eV, against a bar of 0.35 and 1.76 for predicting no change", "least_change_taken_as_resolved": "0.95 eV"}, "conduction offset": {"bar": "missed, with a mean error in a change of 0.70 eV, against a bar of 0.35 and 1.42 for predicting no change", "least_change_taken_as_resolved": "0.95 eV"}}}, "known_limit": "Our DFT code often warns that a k-mesh, which is shifted off Γ, lacks the crystal's symmetry. For 107 bulk crystals with that warning, the HSE06 gaps were within 0.1 eV of VASP's. Its effect on the slabs is untested.", "warnings": ["Nothing tests how far the two crystals would react in time, or whether this interface could be grown. Other faces, endings or oxygen contents can give very different values."], "substrate": {"formula": "BN", "space_group": "P6_3/mmc", "lattice_lengths_A": [2.502, 2.502, 6.471], "face": "(0001)", "cells_in_the_ending": 1, "outer_planes_before_relaxing": "BN, BN at 3.2 Å", "on_the_relaxed_bare_face": "each element's outermost atom lies at a depth of 0.0 Å for B and 0.0 Å for N", "hse06_gap_eV": 5.52, "r2scan_rvv10_gap_without_spin_orbit_coupling_eV": 4.72, "spin_orbit_coupling_included": false, "bare_ionisation_energy_eV": 6.59, "bare_electron_affinity_eV": 1.07}, "film": {"formula": "RbI", "space_group": "Fm-3m", "lattice_lengths_A": [7.315, 7.315, 7.315], "face": "(100)", "cells_in_the_ending": 1, "outer_planes_before_relaxing": "RbI, RbI at 3.7 Å", "on_the_relaxed_bare_face": "each element's outermost atom lies at a depth of 0.0 Å for I and 0.0 Å for Rb", "note": "The lattice lengths are the unstrained crystal's, and the bare levels the strained film's.", "hse06_gap_eV": 4.61, "r2scan_rvv10_gap_without_spin_orbit_coupling_eV": 4.42, "spin_orbit_coupling_included": true, "bare_ionisation_energy_eV": 5.9, "bare_electron_affinity_eV": 1.29}, "fit": "3 cells of RbI(100) on 15 of BN(0001), with [001] along [11-20], in 81.3 Å² and 210 atoms; the film is strained by +2.6% and −1.2% in the plane and +0.2% along its normal", "values": {"valence_offset_eV": 0.97, "conduction_offset_eV": 0.06, "work_of_separation_J_per_m2": 0.23, "shortest_distance_across_A": 3.5, "interface_dipole_eV": 0.28, "alignment": "between types I and II, as the two conduction edges are nearly level"}, "standard_errors": {}, "definitions": {"valence_offset_eV": "The film's valence edge less the substrate's.", "conduction_offset_eV": "The film's conduction edge less the substrate's.", "work_of_separation_J_per_m2": "The energy to part the interface into two relaxed slabs, with the film still strained.", "shortest_distance_across_A": "The shortest distance between an atom of the substrate and one of the film.", "interface_dipole_eV": "How far joining raises the film's levels against the substrate's, from where a common vacuum level puts them."}, "search": ["the learned potential PET-MAD, with D3's dispersion, relaxed 32 placings, and has a work of separation of 0.22 J/m² for this one", "BN ends, before relaxing and in one cell of its face, in BN, BN at 3.2 Å", "RbI ends, before relaxing and in one cell of its face, in RbI, RbI at 3.7 Å"], "other_endings": [], "bonding": "shortest distance across 3.50 Å (Rb–N, the film's atom first); contacts within 1.17 times their covalent radii and 0.7 Å of both atoms' shortest: none", "structure": {"cell_A": [[-7.507, 0.0, 0.0], [3.753, -10.835, 0.0], [0.0, 0.0, 48.0]], "symbols": "B N B N B N B N B N B N B N B N B N B N B N B N B N B N B N B N B N B N B N B N B N B N B N B N B N B N B N B N B N B N B N B N B N B N B N B N B N B N B N B N B N B N B N B N B N B N B N B N B N B N B N B N B N B N B N B N B N B N B N B N B N B N B N B N B N B N B N B N B N B N B N B N B N B N B N B N B N B N B N B N B N B N B N B N B N B N B N B N B N B N Rb I Rb I Rb I Rb I Rb I Rb I Rb I Rb I Rb I Rb I Rb I Rb I Rb I Rb I Rb I", "substrate_atoms": 180, "positions_from_the_learned_potential_A": [[-2.49, -7.22, 6.59], [-1.23, -7.95, 6.59], [-1.26, -7.96, 9.92], [-2.51, -7.23, 9.92], [-2.5, -7.22, 13.28], [-1.25, -7.95, 13.28], [-1.25, -7.95, 16.52], [-2.5, -7.22, 16.52], [-2.5, -7.22, 19.88], [-1.25, -7.94, 19.88], [-1.26, -7.95, 23.2], [-2.51, -7.22, 23.17], [-3.74, -5.06, 6.59], [-2.49, -5.78, 6.59], [-2.51, -5.79, 9.92], [-3.76, -5.07, 9.92], [-3.75, -5.06, 13.28], [-2.5, -5.78, 13.28], [-2.5, -5.78, 16.52], [-3.75, -5.06, 16.52], [-3.75, -5.05, 19.88], [-2.5, -5.78, 19.88], [-2.51, -5.78, 23.22], [-3.76, -5.06, 23.24], [-4.99, -2.89, 6.59], [-3.74, -3.61, 6.59], [-3.76, -3.62, 9.92], [-5.01, -2.9, 9.92], [-5.0, -2.89, 13.28], [-3.75, -3.61, 13.28], [-3.75, -3.61, 16.52], [-5.0, -2.89, 16.52], [-5.0, -2.89, 19.88], [-3.75, -3.61, 19.88], [-3.77, -3.61, 23.22], [-5.01, -2.89, 23.21], [-6.24, -0.72, 6.59], [-4.99, -1.44, 6.59], [-5.01, -1.45, 9.92], [-6.27, -0.73, 9.92], [-6.26, -0.72, 13.28], [-5.0, -1.44, 13.28], [-5.0, -1.44, 16.52], [-6.26, -0.72, 16.52], [-6.25, -0.72, 19.88], [-5.0, -1.44, 19.88], [-5.01, -1.45, 23.2], [-6.27, -0.72, 23.24], [0.02, -7.22, 6.59], [1.27, -7.95, 6.59], [1.24, -7.96, 9.92], [-0.01, -7.23, 9.92], [-0.0, -7.22, 13.28], [1.25, -7.95, 13.28], [1.25, -7.95, 16.52], [-0.0, -7.22, 16.52], [0.0, -7.22, 19.88], [1.26, -7.94, 19.88], [1.24, -7.95, 23.2], [-0.01, -7.22, 23.23], [-1.23, -5.06, 6.59], [0.02, -5.78, 6.59], [-0.01, -5.79, 9.92], [-1.26, -5.07, 9.92], [-1.25, -5.06, 13.28], [-0.0, -5.78, 13.28], [-0.0, -5.78, 16.52], [-1.25, -5.06, 16.52], [-1.25, -5.05, 19.88], [0.0, -5.78, 19.88], [-0.01, -5.78, 23.22], [-1.26, -5.06, 23.24], [-2.49, -2.89, 6.59], [-1.23, -3.61, 6.59], [-1.26, -3.62, 9.92], [-2.51, -2.9, 9.92], [-2.5, -2.89, 13.28], [-1.25, -3.61, 13.28], [-1.25, -3.61, 16.52], [-2.5, -2.89, 16.52], [-2.5, -2.89, 19.88], [-1.25, -3.61, 19.88], [-1.26, -3.61, 23.22], [-2.51, -2.89, 23.24], [-3.74, -0.72, 6.59], [-2.49, -1.44, 6.59], [-2.51, -1.45, 9.92], [-3.76, -0.73, 9.92], [-3.75, -0.72, 13.28], [-2.5, -1.44, 13.28], [-2.5, -1.44, 16.52], [-3.75, -0.72, 16.52], [-3.75, -0.72, 19.88], [-2.5, -1.44, 19.88], [-2.51, -1.44, 23.21], [-3.76, -0.72, 23.18], [-1.23, -9.39, 6.59], [0.02, -10.11, 6.59], [-0.01, -10.12, 9.92], [-1.26, -9.4, 9.92], [-1.25, -9.39, 13.28], [-0.0, -10.11, 13.28], [-0.0, -10.11, 16.52], [-1.25, -9.39, 16.52], [-1.25, -9.39, 19.88], [0.0, -10.11, 19.88], [-0.01, -10.12, 23.19], [-1.26, -9.39, 23.2], [-4.99, -7.22, 6.59], [-3.74, -7.95, 6.59], [-3.76, -7.96, 9.92], [2.49, -7.23, 9.92], [2.5, -7.22, 13.28], [-3.75, -7.95, 13.28], [-3.75, -7.95, 16.52], [2.5, -7.22, 16.52], [-5.0, -7.22, 19.88], [-3.75, -7.94, 19.88], [-3.76, -7.95, 23.2], [2.49, -7.22, 23.23], [1.27, -5.06, 6.59], [-4.99, -5.78, 6.59], [-5.01, -5.79, 9.92], [1.24, -5.07, 9.92], [1.25, -5.06, 13.28], [-5.0, -5.78, 13.28], [-5.0, -5.78, 16.52], [1.25, -5.06, 16.52], [1.25, -5.05, 19.88], [-5.0, -5.78, 19.88], [-5.02, -5.78, 23.21], [1.24, -5.06, 23.19], [0.02, -2.89, 6.59], [-6.24, -3.61, 6.59], [1.24, -3.62, 9.92], [-0.01, -2.9, 9.92], [-0.0, -2.89, 13.28], [-6.26, -3.61, 13.28], [-6.26, -3.61, 16.52], [-0.0, -2.89, 16.52], [0.0, -2.89, 19.88], [-6.25, -3.61, 19.88], [1.24, -3.61, 23.21], [-0.01, -2.89, 23.21], [-1.23, -0.72, 6.59], [0.02, -1.44, 6.59], [-0.01, -1.45, 9.92], [-1.26, -0.73, 9.92], [-1.25, -0.72, 13.28], [-0.0, -1.44, 13.28], [-0.0, -1.44, 16.52], [-1.25, -0.72, 16.52], [-1.25, -0.72, 19.88], [0.0, -1.44, 19.88], [-0.01, -1.45, 23.21], [-1.26, -0.72, 23.19], [1.27, -9.39, 6.59], [2.52, -10.11, 6.59], [2.49, -10.12, 9.92], [1.24, -9.4, 9.92], [1.25, -9.39, 13.28], [2.5, -10.11, 13.28], [2.5, -10.11, 16.52], [1.25, -9.39, 16.52], [1.25, -9.39, 19.88], [2.51, -10.11, 19.88], [2.49, -10.12, 23.19], [1.24, -9.39, 23.19], [-3.74, -9.39, 6.59], [-2.49, -10.11, 6.59], [-2.51, -10.12, 9.92], [-3.76, -9.4, 9.92], [-3.75, -9.39, 13.28], [-2.5, -10.11, 13.28], [-2.5, -10.11, 16.52], [-3.75, -9.39, 16.52], [-3.75, -9.39, 19.88], [-2.5, -10.11, 19.88], [-2.51, -10.11, 23.21], [-3.77, -9.39, 23.2], [-6.29, -0.63, 41.38], [-2.54, -0.63, 41.41], [-2.53, -0.63, 37.74], [-2.55, -4.25, 37.73], [-6.29, -0.64, 34.07], [-2.54, -0.64, 34.07], [-2.55, -0.63, 30.44], [-6.3, -0.62, 30.35], [-6.3, -0.62, 26.69], [-2.55, -0.6, 26.84], [1.21, -7.86, 41.38], [-2.54, -7.86, 41.41], [-2.53, -7.85, 37.74], [-6.3, -0.63, 37.73], [1.21, -7.86, 34.07], [-2.54, -7.86, 34.07], [-2.54, -7.85, 30.44], [1.21, -7.85, 30.4], [1.22, -7.83, 26.8], [-2.53, -7.82, 26.82], [-2.54, -4.25, 41.38], [1.21, -4.25, 41.41], [1.22, -4.24, 37.74], [1.21, -7.86, 37.73], [-2.54, -4.25, 34.07], [1.21, -4.25, 34.07], [1.21, -4.24, 30.44], [-2.54, -4.24, 30.35], [-2.54, -4.21, 26.69], [1.22, -4.24, 26.85]], "relaxed_positions_A": [[-2.49, -7.22, 6.59], [-1.23, -7.95, 6.59], [-1.26, -7.96, 9.92], [-2.51, -7.23, 9.92], [-2.5, -7.22, 13.28], [-1.25, -7.95, 13.28], [-1.25, -7.95, 16.52], [-2.5, -7.22, 16.52], [-2.5, -7.22, 19.87], [-1.25, -7.94, 19.86], [-1.26, -7.95, 23.19], [-2.51, -7.22, 23.14], [-3.74, -5.06, 6.59], [-2.49, -5.78, 6.59], [-2.51, -5.79, 9.92], [-3.76, -5.07, 9.92], [-3.75, -5.06, 13.28], [-2.5, -5.78, 13.28], [-2.5, -5.78, 16.52], [-3.75, -5.06, 16.52], [-3.75, -5.05, 19.87], [-2.5, -5.78, 19.87], [-2.51, -5.78, 23.19], [-3.76, -5.06, 23.22], [-4.99, -2.89, 6.59], [-3.74, -3.61, 6.59], [-3.76, -3.62, 9.92], [-5.01, -2.9, 9.92], [-5.0, -2.89, 13.28], [-3.75, -3.61, 13.28], [-3.75, -3.61, 16.52], [-5.0, -2.89, 16.52], [-5.0, -2.89, 19.86], [-3.75, -3.61, 19.87], [-3.76, -3.61, 23.2], [-5.01, -2.89, 23.19], [-6.24, -0.72, 6.59], [-4.99, -1.44, 6.59], [-5.01, -1.45, 9.92], [-6.27, -0.73, 9.92], [-6.26, -0.72, 13.28], [-5.0, -1.44, 13.28], [-5.0, -1.44, 16.52], [-6.26, -0.72, 16.52], [-6.25, -0.72, 19.86], [-5.0, -1.44, 19.86], [-5.01, -1.45, 23.18], [-6.26, -0.72, 23.22], [0.02, -7.22, 6.59], [1.27, -7.95, 6.59], [1.24, -7.96, 9.92], [-0.01, -7.23, 9.92], [0.0, -7.22, 13.28], [1.25, -7.95, 13.28], [1.25, -7.95, 16.52], [0.0, -7.22, 16.52], [0.0, -7.22, 19.87], [1.25, -7.94, 19.87], [1.24, -7.95, 23.19], [-0.01, -7.22, 23.21], [-1.23, -5.06, 6.59], [0.02, -5.78, 6.59], [-0.01, -5.79, 9.92], [-1.26, -5.07, 9.92], [-1.25, -5.06, 13.28], [0.0, -5.78, 13.28], [0.0, -5.78, 16.52], [-1.25, -5.06, 16.52], [-1.25, -5.05, 19.87], [0.0, -5.78, 19.87], [-0.01, -5.78, 23.2], [-1.26, -5.06, 23.22], [-2.49, -2.89, 6.59], [-1.23, -3.61, 6.59], [-1.26, -3.62, 9.92], [-2.51, -2.9, 9.92], [-2.5, -2.89, 13.28], [-1.25, -3.61, 13.28], [-1.25, -3.61, 16.52], [-2.5, -2.89, 16.52], [-2.5, -2.89, 19.86], [-1.25, -3.61, 19.87], [-1.26, -3.61, 23.2], [-2.51, -2.89, 23.22], [-3.74, -0.72, 6.59], [-2.49, -1.44, 6.59], [-2.51, -1.45, 9.92], [-3.76, -0.73, 9.92], [-3.75, -0.72, 13.28], [-2.5, -1.44, 13.28], [-2.5, -1.44, 16.52], [-3.75, -0.72, 16.52], [-3.75, -0.72, 19.86], [-2.5, -1.44, 19.86], [-2.51, -1.44, 23.19], [-3.76, -0.72, 23.16], [-1.23, -9.39, 6.59], [0.02, -10.11, 6.59], [-0.01, -10.12, 9.92], [-1.26, -9.4, 9.92], [-1.25, -9.39, 13.28], [0.0, -10.11, 13.28], [0.0, -10.11, 16.52], [-1.25, -9.39, 16.52], [-1.25, -9.39, 19.86], [0.0, -10.11, 19.86], [-0.01, -10.11, 23.18], [-1.26, -9.39, 23.19], [-4.99, -7.22, 6.59], [-3.74, -7.95, 6.59], [-3.76, -7.96, 9.92], [2.49, -7.23, 9.92], [2.5, -7.22, 13.28], [-3.75, -7.95, 13.28], [-3.75, -7.95, 16.52], [2.5, -7.22, 16.52], [-5.0, -7.22, 19.87], [-3.75, -7.94, 19.86], [-3.76, -7.95, 23.19], [2.49, -7.22, 23.21], [1.27, -5.06, 6.59], [-4.99, -5.78, 6.59], [-5.01, -5.79, 9.92], [1.24, -5.07, 9.92], [1.25, -5.06, 13.28], [-5.0, -5.78, 13.28], [-5.0, -5.78, 16.52], [1.25, -5.06, 16.52], [1.25, -5.05, 19.87], [-5.0, -5.78, 19.87], [-5.02, -5.78, 23.2], [1.24, -5.06, 23.16], [0.02, -2.89, 6.59], [-6.24, -3.61, 6.59], [1.24, -3.62, 9.92], [-0.01, -2.9, 9.92], [0.0, -2.89, 13.28], [-6.26, -3.61, 13.28], [-6.26, -3.61, 16.52], [0.0, -2.89, 16.52], [0.0, -2.89, 19.86], [-6.25, -3.61, 19.86], [1.24, -3.61, 23.19], [-0.01, -2.89, 23.19], [-1.23, -0.72, 6.59], [0.02, -1.44, 6.59], [-0.01, -1.45, 9.92], [-1.26, -0.73, 9.92], [-1.25, -0.72, 13.28], [0.0, -1.44, 13.28], [0.0, -1.44, 16.52], [-1.25, -0.72, 16.52], [-1.25, -0.72, 19.86], [0.0, -1.44, 19.86], [-0.01, -1.45, 23.19], [-1.26, -0.72, 23.17], [1.27, -9.39, 6.59], [2.52, -10.11, 6.59], [2.49, -10.12, 9.92], [1.24, -9.4, 9.92], [1.25, -9.39, 13.28], [2.5, -10.11, 13.28], [2.5, -10.11, 16.52], [1.25, -9.39, 16.52], [1.25, -9.39, 19.86], [2.5, -10.11, 19.86], [2.49, -10.12, 23.18], [1.24, -9.39, 23.19], [-3.74, -9.39, 6.59], [-2.49, -10.11, 6.59], [-2.51, -10.12, 9.92], [-3.76, -9.4, 9.92], [-3.75, -9.39, 13.28], [-2.5, -10.11, 13.28], [-2.5, -10.11, 16.52], [-3.75, -9.39, 16.52], [-3.75, -9.39, 19.86], [-2.5, -10.11, 19.86], [-2.51, -10.11, 23.19], [-3.76, -9.39, 23.19], [-6.29, -0.63, 41.35], [-2.54, -0.63, 41.37], [-2.53, -0.62, 37.71], [-2.55, -4.24, 37.7], [-6.3, -0.63, 34.04], [-2.54, -0.63, 34.04], [-2.54, -0.63, 30.41], [-6.3, -0.62, 30.37], [-6.3, -0.62, 26.72], [-2.55, -0.61, 26.79], [1.21, -7.85, 41.35], [-2.54, -7.85, 41.37], [-2.53, -7.84, 37.71], [-6.3, -0.63, 37.7], [1.21, -7.85, 34.04], [-2.54, -7.85, 34.04], [-2.54, -7.85, 30.4], [1.21, -7.85, 30.39], [1.22, -7.84, 26.75], [-2.53, -7.83, 26.79], [-2.54, -4.24, 41.35], [1.21, -4.24, 41.37], [1.22, -4.23, 37.71], [1.21, -7.85, 37.7], [-2.54, -4.24, 34.04], [1.21, -4.24, 34.04], [1.21, -4.23, 30.41], [-2.54, -4.24, 30.36], [-2.54, -4.22, 26.7], [1.21, -4.23, 26.79]], "largest_force_eV_per_A": 0.027}, "run_times": ["structure search with the learned potential PET-MAD and D3 (210 atoms): 855 s on 16 vCPUs (AMD EPYC).", "r²SCAN+rVV10 potentials and edges of a bulk crystal in our DFT code, 2 runs (2 to 4 atoms): 3 s each on 16 vCPUs (AMD EPYC).", "HSE06 band edges of a bulk crystal in our DFT code, 2 runs (2 to 4 atoms): 4 to 5 s each on 16 vCPUs (AMD EPYC).", "r²SCAN+rVV10 relaxation of a slab in our DFT code, 3 runs (30 to 210 atoms): 19 to 145 s each on 16 vCPUs (AMD EPYC).", "r²SCAN+rVV10 single point of a slab in our DFT code, 3 runs (30 to 210 atoms): 47 to 172 s each on 16 vCPUs (AMD EPYC, Intel Xeon)."]}